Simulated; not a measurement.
{"formula": "YRh3Ge2", "space_group": "Imma", "property": "plasma frequency and Fermi velocity", "method": {"name": "r²SCAN", "program": "The DFT code and BoltzTraP2 26.3.1", "known_error": "In our tests on 28 metals, its plasma frequencies missed the measured ones by 13% in the median and were mostly too high, most of all in the magnets Fe and FeSn, at 1.7 and 2.6 times the measured."}, "notes": ["BoltzTraP2 interpolated the bands from 1269 irreducible k-points. The sums over the Fermi surface are at 300 K, without spin–orbit coupling. The plasma frequency is Drude's, unscreened. All electrons are taken to have one mean free path λ, which isn't calculated. Correlations that make electrons heavier are left out."], "structure": {"cell": {"a": 7.392, "b": 9.67, "c": 5.605}, "sites": [["Y", "4e", 0, 0.25, 0.7025], ["Rh", "4c", 0.25, 0.25, 0.25], ["Rh", "8f", 0.2826, 0, 0], ["Ge", "8h", 0, 0.0807, 0.2004]], "relaxed_in": "r²SCAN", "starting_structure": "a guess, made by putting other elements into another crystal's structure, and relaxing or resizing it with learned potentials"}, "values": {"plasma_frequency_eV": 2.4, "rms_fermi_velocity_1e5_m_per_s": 5.09, "resistivity_times_mean_free_path_1e-16_ohm_m2": 47.4, "lowest_plasma_frequency_eV": 1.5, "highest_plasma_frequency_eV": 3.45, "resistivity_times_mean_free_path_along_best_axis_1e-16_ohm_m2": 27.1, "resistivity_times_mean_free_path_along_worst_axis_1e-16_ohm_m2": 88.4}, "ground_state": {"method": "r²SCAN", "program": "dft", "energy_above_hull_meV_per_atom": 0, "magnetic_order": "none"}, "notes_on_the_results": {"notes": ["The plasma frequency is 3.45 eV along a, 1.76 along b and 1.50 along c, with a root mean square of 2.40. On their own k-mesh, these sums have 0.14 states per eV and atom at the Fermi level.", "The resistivity times λ is 27.1 × 10⁻¹⁶ Ω m² along a, 66.3 along b and 88.4 along c, with a harmonic mean of 47.4."]}, "run_times": {"this_property": ["r²SCAN single point with band energies, 8 runs (12 atoms, 240 k-points): from 14 s (bands at 89 k-points) to 49 s (bands at 320 k-points) on 16 vCPUs (Intel Xeon), summing to 4.0 min.", "BoltzTraP2, band interpolation and Boltzmann transport, 4 runs (12 atoms, 4 bands): from 3 s (188 irreducible k-points) to 9 s (1,269 irreducible k-points) on 4 vCPUs (AMD EPYC), summing to 20 s.", "Together these used 65 vCPU-minutes."]}}